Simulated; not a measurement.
{"film": "amorphous In–Zn oxide (In:Zn = 1:1)", "defect": "an added N₂ molecule", "series": "N₂ molecules in amorphous In–Zn oxide (In:Zn = 1:1), from site to site", "method": "Plane-wave PAW DFT in our DFT code, at the one k-point (¼, ¼, ¼) and at the film's own fixed lattice. r²SCAN found the structures, with the middle of a smooth cutoff at 330 eV in the searches and then at 540 eV. HSE06, DD-PBE0 and HISS are single points at those structures, at 510 eV. DD-PBE0 has 1/ε∞ = 0.248 of exact exchange, by the film's calculated ε∞, and HISS is a double range-separated hybrid. An even number of electrons was relaxed without spin, and then tested for a lower magnetic state in r²SCAN, but not in the hybrids. \"HSE06, relaxed\" is no single point, but has each structure converged again in HSE06. At each charge DFT relaxed starting structures about the site. Where a first round of those gave a form of the wanted sort, with an even number of electrons, a learned potential proposed more. The lowest form of that sort was taken, which needn't be the lowest in the cell. Where hops were searched, it then settled, step by step, into any lower minimum that it reaches with its charge kept, either over less than 0.2 eV or, if that minimum is no hop away, by a way no higher than its lowest hop. The film wasn't annealed about it. Only whole, neutral N₂ was searched. The first starts lay within about 3.5 Å of the chosen O, and were followed wherever they relaxed to. No dispersion correction was added, which would lower a molecule's energy in the film. Its turning and rattling are treated as harmonic vibrations, which is crude in a wide void. A formation energy counts from the free molecule at rest. The edges are from a 2×2×2 mesh through Γ. Electrons that spread over more than a quarter of the atoms are the band's, and give no value. Atoms' charges and spins, lengths and harmonic wavenumbers are r²SCAN's, the last with all but the defect's own atoms held. A free energy adds the ideal gases, those atoms' modes and an O₂'s spin states, less the chosen O's three modes for each O of the film that those atoms include or replace, and no other change in the film's vibrations or edges. To see whether the glass itself had relaxed, each of r²SCAN's forms was undone and relaxed, which can miss a gain. A form one hop away wasn't, and may include one. It's the end of a hop that was recorded, and others may end lower. In, Ga and Zn count as bonded to O, F or N within 2.65, 2.35 and 2.5 Å, and to Cl within 0.35 more. Two anions are bonded within 2.1 Å, or 2.3 with Cl. A metal's count of O leaves out an added O₂. Its bond to O is broken or made if it passes that length by 0.15 Å on both sides. Coordinates are in Å from the middle of the defect's anions, or from the O that has most of a lone hole, as are a form's distances to the chosen site and to other forms. The film's change leaves out any atom that is added or taken out, with its bonds.", "film's_making": "The film is modelled by 7 cubic, periodic and stoichiometric cells of 162 atoms, with no surface and no hydrogen of their own. A learned potential cooled each from a melt, at 10 K/ps from 1,900 to 700 K, at no pressure. 5 more of this film's cells were dropped for beginning to crystallise. r²SCAN relaxed the cells to zero pressure, though a cube keeps a shear stress of about 1 GPa, and aged them: it put a vacancy (neutral, and +2) or a proton at each O, or a hydride beside each metal atom, relaxed, undid that and relaxed again, and kept any form that was over 0.04 eV lower with no O–O or metal–metal bond. A wider search can still find lower ones. A sputtered or ALD film isn't made so, and its structure may differ.", "known_errors": "At 30 sites of ten such defects in three compositions, r²SCAN's search was repeated with up to twice the starts and other random shakes. Of their 55 forms, 51 kept their energy within 0.05 eV. The other four differed by 0.3 to 0.5 eV (20 to 35% of r²SCAN's mean gap), two each way, so a search can miss a lower form. In cells four times as large, relaxed again in r²SCAN at the lower cutoff and with no new search, 55 formation energies moved by 0.13 eV, and 39 levels by 0.12 (root mean squares; both about 9% of that gap). Those of charged added O, of two holes and of two trapped electrons moved by up to 0.5. At the same structures, 16 r²SCAN levels differed in VASP by 0.04 eV, and 47 formation energies by 0.08 (root mean squares; 3 and 6% of that gap).", "lab_check": "No energy or level of this defect in an amorphous film was compared with a measurement, so those and their trends with composition are unchecked.", "cell": {"atoms": "In36 Zn36 O90", "side_Å": 12.81, "film's_density_g/cm³": 6.32}, "site": "cell 7, site 111, an O that was chosen beside its cell's widest void", "cell's_gap_eV": {"r²SCAN": 0.79, "HSE06": 1.88, "DD-PBE0": 2.55, "HISS": 2.76, "HSE06, relaxed": 1.96}, "charges": [{"charge": "0", "starting_structures": "27", "it_is": "an N₂ molecule", "bonds": ["N–N at 1.101 Å"], "its_anions": [{"atom": "N", "its_metals_(and_how_many_O_each_has)": "In at 2.41 Å (5 O)", "Bader_charge_e": -0.15}, {"atom": "N", "its_metals_(and_how_many_O_each_has)": "none", "Bader_charge_e": -0.02}], "from_the_chosen_site_Å": 2.4, "film's_change": {"furthest_move": "O by 0.38 Å"}, "atoms_within_3.5_Å_xyz": "N 0.26 0.30 -0.38; N -0.26 -0.30 0.38; O 0.91 -2.42 0.75; O 1.08 0.48 2.48; In -0.33 2.34 -1.52; O -0.05 -1.16 -2.64; In 1.33 -2.22 -1.31; O -2.39 0.56 1.56; O -2.03 1.12 -1.87; Zn 1.64 -1.33 2.20; O 2.98 0.73 0.03; Zn -0.86 0.94 2.83; O -2.07 -2.20 -0.76; In -2.59 -1.40 1.03; Zn 2.14 1.95 1.24; O 1.11 3.09 -0.09; In -2.15 -0.98 -2.49", "its_own_atoms'_wavenumbers_cm⁻¹": [2298, 359, 255, 246, 197, 155], "formation_energy_eV": {"r²SCAN": 1.13, "HSE06": 1.54, "DD-PBE0": 1.52, "HISS": 1.38, "HSE06, relaxed": 1.53}, "to_add_for_a_free_energy_eV": {"against": "1 bar of N₂", "100 °C": 0.63}}], "note_on_the_runs": "A run of rough relaxations has up to four, with the time of all and the steps of the longest.", "run_times": ["rough r²SCAN relaxations of a search, in our DFT code, 8 runs (162 to 164 atoms): 116 to 1,169 s each on 4 vCPUs (AMD EPYC, Intel Xeon).", "relaxations with a learned potential, and not DFT (164 atoms): 8 s on one shared H100.", "r²SCAN relaxation and single point, in our DFT code (164 atoms): 391 s on 8 vCPUs (Intel Xeon).", "single points in HSE06, DD-PBE0, HISS, with the search for lower states, in our DFT code (164 atoms): 44 s on one H100.", "HSE06 relaxation and single point, in our DFT code (164 atoms): 28 s on one H100.", "r²SCAN force constants by finite differences, in our DFT code, 2 runs (162 to 164 atoms): 183 to 295 s each on 8 vCPUs (AMD EPYC).", "the molecule N₂ in each method, with its modes, in our DFT code (2 atoms): 198 s on 8 vCPUs (Intel Xeon).", "rough r²SCAN relaxations of a search, in our DFT code (162 atoms): 11 s on one H200.", "r²SCAN relaxation and single point, in our DFT code (162 atoms): 11 s on one H200.", "single points in HSE06, DD-PBE0, HISS, with the search for lower states, in our DFT code (162 atoms): 60 s on one H200.", "HSE06 relaxation and single point, in our DFT code (162 atoms): 21 s on one H200.", "single points in r²SCAN, HSE06, DD-PBE0, HISS, with the search for lower states, in our DFT code (162 atoms): 129 s on one H200.", "single points in HSE06, with the search for lower states, in our DFT code (162 atoms): 36 s on one H200."]}